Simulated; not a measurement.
{"formula": "Bi6Ti3TeO18", "space_group": "P1", "property": "effective masses", "method": {"name": "r²SCAN without spin–orbit coupling or phonons, as the bare bands' conductivity masses, averaged over each edge's carriers at 300 K", "program": "The DFT code and BoltzTraP2 26.3.1", "known_error": "We have no test on bands as narrow as its holes', whose masses depend strongly on the functional, and whose real carriers often hop as small polarons, while in our tests the electrons' masses of 12 semiconductors were 8% off HSE06's."}, "notes": ["A carrier's mass is the harmonic mean over directions.", "The distance to the next band is the least at one k-point, among the states within 0.1 eV of the edge.", "Spin–orbit coupling on its heavy atoms can change the masses markedly.", "Values are capped at 50 mₑ. A heavier mass is only rough, and the interpolation's noise can make it far too light.", "Coordinates of k are in the reciprocal axes of the conventional cell."], "caution": "Some of these results are doubtful; see the notes after them.", "structure": {"cell": {"a": 5.355, "b": 5.39, "c": 13.001, "alpha": 90.06, "beta": 101.88, "gamma": 90.17}, "sites": [["Bi", "1a", 0, 0, 0], ["Bi", "1a", 0.069, 0.4882, 0.2043], ["Bi", "1a", 0.2771, 0.4822, 0.6084], ["Bi", "1a", 0.4698, 0.5054, 0.0008], ["Bi", "1a", 0.6044, -0.0001, 0.2019], ["Bi", "1a", 0.7654, 0.0079, 0.6141], ["Ti", "1a", 0.1909, 0.0474, 0.4177], ["Ti", "1a", 0.3586, 0.0377, 0.7761], ["Ti", "1a", 0.8703, 0.5439, 0.7802], ["Te", "1a", 0.6909, 0.5577, 0.4242], ["O", "1a", 0.0495, 0.0741, 0.2794], ["O", "1a", 0.0679, 0.281, 0.7287], ["O", "1a", 0.1135, 0.7778, 0.7322], ["O", "1a", 0.2752, 0.2644, 0.098], ["O", "1a", 0.287, 0.7645, 0.0971], ["O", "1a", 0.3372, 0.0809, 0.5824], ["O", "1a", 0.3895, 0.3635, 0.4119], ["O", "1a", 0.3886, 0.0427, 0.9122], ["O", "1a", 0.4837, 0.8557, 0.4077], ["O", "1a", 0.5686, 0.3401, 0.7514], ["O", "1a", 0.6441, 0.84, 0.7543], ["O", "1a", 0.6802, 0.5479, 0.2782], ["O", "1a", 0.6973, 0.5858, 0.5755], ["O", "1a", 0.7744, 0.2676, 0.0978], ["O", "1a", 0.7858, 0.7655, 0.0991], ["O", "1a", 0.9228, 0.287, 0.4628], ["O", "1a", 0.9734, 0.5407, 0.9157], ["O", "1a", 0.9861, 0.7785, 0.452]], "relaxed_in": "r²SCAN", "starting_structure": "a guess, made by putting other elements into another crystal's structure, and relaxing or resizing it with learned potentials"}, "values": {"electron_mass_mₑ": 1.2, "electron_masses_by_direction_mₑ": {"at 8° from [110]": 0.74, "at 8° from [1−10]": 0.8, "normal to the ab plane": "over 50"}, "electron_density_of_states_mass_mₑ": 1.8, "effective_density_of_conduction_states_at_300_K_per_cm3": 5.8e+19, "conduction_bottom_at": "zone-boundary point k = (0.5, −0.5, 0)", "distance_to_the_next_conduction_band_eV": 0.79, "hole_mass_mₑ": 6.3, "hole_masses_by_direction_mₑ": {"at 18° from [1−10]": 3.6, "at 18° from [110]": 6.1, "at 3° from the normal to the ab plane": 30}, "hole_density_of_states_mass_mₑ": 12, "effective_density_of_valence_states_at_300_K_per_cm3": 9.9e+20, "valence_top_at": "near k = (0.35, 0.38, −0.6)", "distance_to_the_next_valence_band_eV": 0.01}, "ground_state": {"method": "r²SCAN", "program": "dft", "energy_above_hull_meV_per_atom": 0, "magnetic_order": "none"}, "notes_on_the_results": {"notes": ["Electrons, whose edge lies at the zone-boundary point k = (0.5, −0.5, 0): 0.74 mₑ at 8° from [110], 0.80 at 8° from [1−10] and 350 normal to the ab plane, with a harmonic mean of 1.15. Their density-of-states mass, with all bands and valleys, is 1.75 mₑ. At the edge's own wavevector, the next band lies 0.93 eV higher. Among the states within 0.1 eV of the edge, that vertical distance falls to about 0.79 eV.", "HSE06 puts the valence top at zone-boundary point k = (0.5, −0.5, 0), so the holes' masses may differ from these.", "The remaining notes are on the crystal's structure and ground state.", "Without spin–orbit coupling, a wide gap in r²SCAN of an oxide of Bi is typically within about 10% of the measured edge of absorption."]}, "run_times": {"this_property": ["r²SCAN single point with band energies, 6 runs (28 atoms, 30 k-points): from 12 s (bands at 1 k-point) to 1.9 min (bands at 320 k-points) on 16 vCPUs (AMD EPYC), summing to 6.5 min.", "BoltzTraP2, band interpolation and Boltzmann transport (28 atoms, 8 bands, 602 irreducible k-points): 7 s on 4 vCPUs (Intel Xeon).", "Together these used 1.8 vCPU-hours."]}}